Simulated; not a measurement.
{"material": "P6₃/mmc Tl(0001) on Pnma LaGaO₃(110)", "family": "metals on semiconductors and insulators", "design": {"substrate": "LaGaO3", "film": "Tl", "fit": 1}, "method": "One abrupt interface between two stoichiometric slabs in vacuum, at 0 K, with the film strained to the substrate. Indices are on the axes of each space group's standard setting. Each crystal was relaxed beforehand in r²SCAN+rVV10 in VASP. The learned potential PET-MAD ranked its faces and endings, and with D3 chose the arrangement, and but for magnetic metals and some other magnets set the film's thinning and inner displacements and each slab's far face, which DFT holds as they are. r²SCAN+rVV10 in our DFT code (PAW, 480 eV, dipole correction) relaxed up to 6 Å on each side of the interface, and the same atoms of each slab alone, for up to three pairs of endings. The values are those of the pair with the highest work of separation less the cost of its two cuts, which is the potential's less what the bare slabs gain in DFT. Band edges are those of the unstrained bulk crystals in HSE06, plus any spin–orbit shift from r²SCAN in VASP, lined up by the atoms' potentials in each slab's middle, and followed to the interface along any field there.", "check_against_measurements": {"summary": "The barriers were compared with published measurements on 249 pairs, whatever face was measured and with a pair's two barriers related by its measured gap, and were 0.45 eV off for electrons and 0.53 for holes (root mean square), with the largest misses on wide gaps. Their differences between two substrates under one metal beat predicting none, though for electrons only narrowly without the gaps of over 5 eV, but those between two metals on one substrate didn't: they were 0.44 eV off against 0.38, though 70% of those measured at 0.2 eV or more had the right sign. The works were compared with those of 62 pairs, mostly from liquid drops on ceramics or glass and then raised by 28% (the median by which the solid metals' calculated surface energies exceed their liquids' measured surface tensions), and were 0.76 J/m² too high on average, most of all on nitrides, SiC and diamond, and their differences were worse than predicting none (1.04 against 0.54 J/m²). The dipole is unchecked. Where two metals' barriers were calculated to differ by 0.65 eV or more, the measured difference was typically a third of that, so a ranking of metals is the calculation's, and may not hold in real contacts. The 25 electron barriers that were calculated at 0.6 eV or less, with 1.5 eV or more for holes, were 0.5 eV too low on average. About a fifth of the library was added after this comparison: most of its magnets, ordered alloys and semimetals, every crystal of over 24 atoms, and those with Pr, Nd or a noble gas. Eleven electron barriers with those metals, seven of them Cr's, were then 0.77 eV off, or 0.43 without Cr on BN, which was 2.2 eV too low. Three more were stopped unfinished.", "properties": {"electron barrier": {"bar": "missed, with an error in a change of substrate of 0.63 eV, against a bar of 0.40 and 1.31 for predicting no change", "least_change_taken_as_resolved": "0.65 eV"}, "hole barrier": {"bar": "missed, with an error in a change of substrate of 0.80 eV, against a bar of 0.40 and 1.71 for predicting no change", "least_change_taken_as_resolved": "0.8 eV"}}, "failed": {"a barrier's change between two metals on one substrate": "an error of 0.44 eV, against a bar of 0.40 and 0.38 for predicting no change", "work of separation": "an error in a change of 1.04 J/m², against a bar of 0.45 and 0.54 for predicting no change"}}, "known_limit": "Against measurements of liquid metals on crystals with a gap, this method's works of separation did worse than predicting no change. They are those of ideal, clean faces, and can be many times the measured ones, above all on diamond, SiC and nitrides.", "warnings": ["Nothing tests how far the two crystals would react in time, or whether this interface could be grown. Other faces, endings or oxygen contents can give very different values."], "caution": "Some of these results are doubtful; see the notes after them.", "substrate": {"formula": "LaGaO3", "space_group": "Pnma", "lattice_lengths_A": [5.491, 7.771, 5.51], "face": "(110)", "cells_in_the_ending": 1, "outer_planes_before_relaxing": "LaO₂, O at 0.3 Å, Ga₂ at 1.2 Å, LaO₃ at 2.2 Å (the cut goes through a plane of La₂O₅, and leaves it partly filled, with LaO₂)", "on_the_relaxed_bare_face": "each element's outermost atom lies at a depth of 0.0 Å for O, 0.0 Å for La and 1.0 Å for Ga", "hse06_gap_eV": 5.5, "r2scan_rvv10_gap_without_spin_orbit_coupling_eV": 4.46, "spin_orbit_coupling_included": true, "bare_ionisation_energy_eV": 7.04, "bare_electron_affinity_eV": 1.53}, "film": {"formula": "Tl", "space_group": "P6_3/mmc", "lattice_lengths_A": [3.499, 3.499, 5.533], "face": "(0001)", "cells_in_the_ending": 1, "outer_planes_before_relaxing": "Tl, Tl at 2.8 Å", "note": "The lattice lengths are the unstrained crystal's, and the bare levels the strained film's.", "bare_work_function_eV": 3.49}, "fit": "9 cells of Tl(0001) on 2 of LaGaO₃(110), with [11-20] along [1-11], in 104.9 Å² and 225 atoms; the film is strained by +5.0% and +4.7% in the plane and −5.2% along its normal", "values": {"electron_barrier_eV": 1.47, "hole_barrier_eV": 4.03, "work_of_separation_J_per_m2": 0.47, "shortest_distance_across_A": 2.65, "interface_dipole_eV": 0.49}, "standard_errors": {"work_of_separation_J_per_m2": 0.01, "electron_barrier_eV": 0.04, "hole_barrier_eV": 0.04, "interface_dipole_eV": 0.08, "shortest_distance_across_A": 0.07}, "definitions": {"electron_barrier_eV": "The substrate's conduction edge less the Fermi level.", "hole_barrier_eV": "The Fermi level less the substrate's valence edge.", "work_of_separation_J_per_m2": "The energy to part the interface into two relaxed slabs, with the film still strained.", "shortest_distance_across_A": "The shortest distance between an atom of the substrate and one of the film.", "interface_dipole_eV": "How far joining raises the film's levels against the substrate's, from where a common vacuum level puts them.", "standard_errors": "Rough allowances for tied endings, a field in a slab, charge in r²SCAN's bands or a semimetal's gap on the k-mesh. They aren't statistical, and leave out the method's own error."}, "search": ["the learned potential PET-MAD, with D3's dispersion, relaxed 48 placings of 3 pairs of endings, and has a work of separation of 0.54 J/m² for this one", "LaGaO₃ ends, before relaxing and in one cell of its face, in LaO₂, O at 0.3 Å, Ga₂ at 1.2 Å, LaO₃ at 2.2 Å (the cut goes through a plane of La₂O₅, and leaves it partly filled, with LaO₂)", "Tl ends, before relaxing and in one cell of its face, in Tl, Tl at 2.8 Å"], "other_endings": ["in the same DFT with LaGaO₃ ending in LaO₂, O at 0.4 Å, Ga₂ at 1.2 Å, LaO₃ at 2.2 Å (the cut goes through a plane of La₂O₅, and leaves it partly filled, with LaO₂), which ranks 0.03 J/m² behind: electron barrier 1.38 eV, hole barrier 4.12 eV, dipole +0.65 eV and work of separation 0.48 J/m², with a bare ionisation energy of 6.97 eV for LaGaO₃ and Tl–O nearest across (its joined cell's furthest atom, of O, moved 1.24 Å; less sure, for a rearranged joined cell)", "in the same DFT with LaGaO₃ ending in LaO, O₂ at 0.3 Å, Ga₂ at 1.4 Å, LaO₃ at 2.4 Å (the cut goes through a plane of LaO₃, and leaves it partly filled, with LaO), which ranks 0.07 J/m² behind: electron barrier 1.55 eV, hole barrier 3.96 eV, dipole +0.38 eV and work of separation 0.46 J/m², with a bare ionisation energy of 7.07 eV for LaGaO₃ and Tl–O nearest across (its joined cell's furthest atom, of O, moved 0.88 Å)", "another pair of endings ties with the first, in this ranking or in the potential's alone, so its values could have come first"], "bonding": "shortest distance across 2.65 Å (Tl–O, the film's atom first); contacts within 1.17 times their covalent radii and 0.7 Å of both atoms' shortest: Tl–La 1.9 per nm² at 3.29–3.36 Å", "structure": {"cell_A": [[5.51, 9.515, 0.0], [-5.51, 9.515, 0.0], [0.0, 0.0, 48.0]], "symbols": "O O La O Ga Ga O La O O O O La O Ga Ga O La O O O O La O Ga Ga O La O O O O La O Ga Ga O La O O O O La O Ga Ga O La O O O O La O Ga Ga O La O O O O La O Ga Ga O La O O O O La O Ga Ga O La O O O O La O Ga Ga O La O O O O La O Ga Ga O La O O O O La O Ga Ga O La O O O O La O Ga Ga O La O O O O La O Ga Ga O La O O O O La O Ga Ga O La O O O O La O Ga Ga O La O O O O La O Ga Ga O La O O O O La O Ga Ga O La O O O O La O Ga Ga O La O O Tl Tl Tl Tl Tl Tl Tl Tl Tl Tl Tl Tl Tl Tl Tl Tl Tl Tl Tl Tl Tl Tl Tl Tl Tl Tl Tl Tl Tl Tl Tl Tl Tl Tl Tl Tl Tl Tl Tl Tl Tl Tl Tl Tl Tl", "substrate_atoms": 180, "positions_from_the_learned_potential_A": [[1.87, 9.0, 7.65], [-0.41, 10.93, 7.44], [-2.68, 11.08, 7.54], [1.74, 3.72, 7.57], [-2.75, 14.2, 8.69], [-5.27, 9.57, 8.5], [-1.37, 15.3, 9.11], [2.73, 7.88, 9.55], [-4.25, 10.71, 9.67], [-2.19, 12.64, 9.63], [0.29, 8.03, 9.67], [-1.55, 9.93, 9.65], [0.16, 3.27, 9.57], [1.48, 5.42, 9.87], [-0.06, 6.35, 10.62], [-2.69, 11.1, 10.77], [4.01, 7.24, 11.58], [-0.03, 18.95, 11.74], [1.57, 2.73, 11.82], [-0.38, 14.23, 11.72], [-3.12, 9.53, 11.88], [-1.21, 11.54, 11.94], [2.72, 4.86, 11.99], [1.24, 6.99, 12.08], [2.76, 7.94, 12.95], [0.0, 3.18, 12.95], [4.28, 8.88, 13.79], [-2.73, 11.04, 13.97], [1.23, 4.29, 14.03], [3.14, 6.33, 14.03], [0.38, 1.63, 14.11], [-1.52, 13.17, 14.12], [0.03, 6.42, 14.17], [1.52, 8.58, 14.36], [0.0, 0.01, 15.19], [2.76, 4.77, 15.19], [-1.52, 10.47, 16.03], [-0.03, 12.63, 16.22], [1.52, 5.88, 16.27], [-0.38, 17.42, 16.27], [-3.14, 12.72, 16.36], [-1.23, 14.76, 16.36], [2.73, 8.01, 16.41], [-4.28, 10.17, 16.6], [-2.76, 11.11, 17.44], [0.0, 6.35, 17.44], [-1.23, 12.05, 18.27], [-2.73, 14.21, 18.46], [1.23, 7.46, 18.51], [3.14, 9.49, 18.52], [0.38, 4.79, 18.6], [-1.52, 16.34, 18.6], [0.03, 0.08, 18.66], [-3.99, 11.75, 18.84], [0.0, 3.18, 19.68], [2.76, 7.94, 19.68], [-1.52, 13.64, 20.51], [-0.03, 15.79, 20.7], [1.52, 9.05, 20.75], [-0.38, 11.08, 20.76], [2.37, 6.38, 20.84], [4.28, 8.41, 20.84], [-2.78, 11.18, 20.9], [1.23, 3.82, 21.08], [2.75, 4.77, 21.89], [5.5, 9.53, 21.93], [-1.26, 15.23, 22.82], [2.79, 7.85, 22.87], [-4.32, 10.68, 22.98], [-2.41, 12.71, 23.03], [0.38, 8.01, 23.18], [-1.57, 9.99, 23.08], [0.02, 3.28, 23.09], [1.49, 5.48, 23.27], [0.05, 6.36, 24.24], [-2.82, 11.12, 24.11], [4.02, 7.28, 25.03], [5.36, 9.45, 25.26], [1.55, 2.78, 25.28], [-0.29, 14.19, 25.19], [-3.29, 9.58, 25.27], [-1.27, 11.52, 25.24], [-2.71, 14.34, 25.25], [1.36, 6.9, 25.75], [2.74, 8.0, 26.21], [-0.18, 3.12, 26.33], [3.8, 8.93, 27.34], [-2.84, 11.13, 27.34], [0.35, 1.65, 27.36], [-1.84, 13.25, 27.26], [-3.64, 9.0, 7.65], [-0.41, 1.42, 7.44], [2.83, 11.08, 7.54], [1.74, 13.23, 7.57], [2.76, 14.2, 8.69], [0.24, 9.57, 8.5], [-1.37, 5.79, 9.11], [-2.78, 7.88, 9.55], [1.26, 10.71, 9.67], [3.32, 12.64, 9.63], [0.29, 17.54, 9.67], [3.96, 9.93, 9.65], [0.16, 12.79, 9.57], [1.48, 14.94, 9.87], [-0.06, 15.86, 10.62], [2.82, 11.1, 10.77], [-1.5, 7.24, 11.58], [-0.03, 9.44, 11.74], [1.57, 12.24, 11.82], [-0.38, 4.72, 11.72], [2.39, 9.53, 11.88], [4.3, 11.54, 11.94], [-2.79, 4.86, 11.99], [1.24, 16.51, 12.08], [-2.76, 7.94, 12.95], [-0.0, 12.7, 12.95], [-1.23, 8.88, 13.79], [2.78, 11.04, 13.97], [1.23, 13.81, 14.03], [-2.37, 6.33, 14.03], [0.38, 11.14, 14.11], [-1.52, 3.66, 14.12], [0.03, 15.94, 14.17], [-3.99, 8.58, 14.36], [-0.0, 9.52, 15.19], [-2.76, 4.77, 15.19], [3.99, 10.47, 16.03], [-0.03, 3.11, 16.22], [1.52, 15.39, 16.27], [-0.38, 7.91, 16.27], [2.37, 12.72, 16.36], [-1.23, 5.24, 16.36], [-2.78, 8.01, 16.41], [1.23, 10.17, 16.6], [2.76, 11.11, 17.44], [-0.0, 15.87, 17.44], [-1.23, 2.54, 18.27], [2.78, 14.21, 18.46], [-4.28, 7.46, 18.51], [-2.37, 9.49, 18.52], [0.38, 14.31, 18.6], [-1.52, 6.82, 18.6], [0.03, 9.59, 18.66], [1.52, 11.75, 18.84], [-0.0, 12.69, 19.68], [-2.76, 7.94, 19.68], [-1.52, 4.12, 20.51], [-0.03, 6.28, 20.7], [-3.99, 9.05, 20.75], [-0.38, 1.56, 20.76], [-3.14, 6.38, 20.84], [-1.23, 8.41, 20.84], [2.73, 11.18, 20.9], [1.23, 13.34, 21.08], [-2.76, 4.77, 21.89], [-0.01, 9.53, 21.93], [-1.27, 5.72, 22.81], [-2.73, 7.85, 22.87], [1.18, 10.67, 23.0], [3.08, 12.71, 23.02], [0.38, 17.52, 23.18], [3.93, 9.98, 23.07], [0.03, 12.8, 23.11], [1.5, 14.99, 23.29], [0.06, 15.88, 24.26], [2.68, 11.12, 24.12], [-1.48, 7.29, 25.03], [-0.14, 9.44, 25.26], [1.55, 12.29, 25.3], [-0.29, 4.68, 25.17], [2.22, 9.59, 25.3], [4.23, 11.54, 25.2], [-2.7, 4.82, 25.26], [1.36, 16.4, 25.76], [-2.78, 8.0, 26.19], [-0.21, 12.66, 26.37], [-1.79, 8.91, 27.39], [2.73, 11.15, 27.36], [0.38, 11.27, 27.47], [-1.75, 3.74, 27.27], [3.08, 11.23, 40.56], [3.08, 9.12, 37.89], [3.08, 11.23, 35.3], [3.11, 8.75, 32.71], [3.06, 11.1, 30.67], [-0.59, 17.58, 40.56], [-0.59, 15.46, 37.89], [-0.59, 17.57, 35.3], [-0.67, 15.39, 32.61], [-0.6, 17.67, 29.48], [1.25, 14.41, 40.56], [1.25, 12.29, 37.89], [1.25, 14.4, 35.3], [1.17, 12.39, 32.81], [1.16, 14.48, 30.0], [-0.59, 4.89, 40.56], [-0.59, 2.77, 37.89], [-0.59, 4.89, 35.3], [-0.58, 2.82, 32.87], [-0.94, 4.65, 29.54], [-4.26, 11.23, 40.56], [-4.26, 9.12, 37.89], [-4.26, 11.23, 35.3], [-4.23, 8.94, 32.55], [0.91, 1.84, 30.24], [-2.43, 8.06, 40.56], [-2.43, 5.94, 37.89], [-2.43, 8.06, 35.3], [-2.44, 5.87, 32.65], [-2.05, 8.02, 29.81], [1.25, 8.06, 40.56], [1.25, 5.94, 37.89], [1.25, 8.06, 35.3], [1.13, 5.78, 32.52], [1.38, 7.84, 29.92], [-2.43, 14.41, 40.56], [-2.43, 12.29, 37.89], [-2.43, 14.4, 35.3], [-2.37, 12.27, 32.61], [-2.29, 14.29, 29.6], [-0.59, 11.23, 40.56], [-0.59, 9.12, 37.89], [-0.59, 11.23, 35.3], [-0.5, 9.06, 32.68], [-0.28, 11.2, 29.96]], "relaxed_positions_A": [[1.87, 9.0, 7.65], [-0.41, 10.93, 7.44], [-2.68, 11.08, 7.54], [1.74, 3.72, 7.57], [-2.75, 14.2, 8.69], [-5.27, 9.57, 8.5], [-1.37, 15.3, 9.11], [2.73, 7.88, 9.55], [-4.25, 10.71, 9.67], [-2.19, 12.64, 9.63], [0.29, 8.03, 9.67], [-1.55, 9.93, 9.65], [0.16, 3.27, 9.57], [1.48, 5.42, 9.87], [-0.06, 6.35, 10.62], [-2.69, 11.1, 10.77], [4.01, 7.24, 11.58], [-0.03, 18.95, 11.74], [1.57, 2.73, 11.82], [-0.38, 14.23, 11.72], [-3.12, 9.53, 11.88], [-1.21, 11.54, 11.94], [2.72, 4.86, 11.99], [1.24, 6.99, 12.08], [2.76, 7.94, 12.95], [0.0, 3.18, 12.95], [4.28, 8.88, 13.79], [-2.73, 11.04, 13.97], [1.23, 4.29, 14.03], [3.14, 6.33, 14.03], [0.38, 1.63, 14.11], [-1.52, 13.17, 14.12], [0.03, 6.42, 14.17], [1.52, 8.58, 14.36], [0.0, 0.01, 15.19], [2.76, 4.77, 15.19], [-1.52, 10.47, 16.03], [-0.03, 12.63, 16.22], [1.52, 5.88, 16.27], [-0.38, 17.42, 16.27], [-3.14, 12.72, 16.36], [-1.23, 14.76, 16.36], [2.73, 8.01, 16.41], [-4.28, 10.17, 16.6], [-2.76, 11.11, 17.44], [0.0, 6.35, 17.44], [-1.23, 12.05, 18.27], [-2.73, 14.21, 18.46], [1.23, 7.46, 18.51], [3.14, 9.49, 18.52], [0.38, 4.79, 18.6], [-1.52, 16.34, 18.6], [0.03, 0.08, 18.66], [-3.99, 11.75, 18.84], [0.0, 3.18, 19.68], [2.76, 7.94, 19.68], [-1.52, 13.64, 20.51], [-0.03, 15.79, 20.7], [1.52, 9.05, 20.75], [-0.38, 11.08, 20.76], [2.37, 6.38, 20.84], [4.28, 8.41, 20.84], [-2.78, 11.18, 20.9], [1.23, 3.82, 21.08], [2.76, 4.77, 21.92], [5.5, 9.53, 21.95], [-1.24, 15.23, 22.79], [2.78, 7.85, 22.9], [-4.32, 10.68, 22.97], [-2.4, 12.69, 22.99], [0.38, 7.99, 23.16], [-1.58, 9.97, 23.05], [0.02, 3.28, 23.11], [1.52, 5.46, 23.3], [0.05, 6.35, 24.24], [-2.81, 11.12, 24.11], [4.02, 7.27, 25.02], [5.37, 9.45, 25.31], [1.56, 2.8, 25.26], [-0.3, 14.19, 25.19], [-3.28, 9.57, 25.25], [-1.25, 11.5, 25.19], [-2.73, 14.36, 25.34], [1.36, 6.92, 25.75], [2.75, 8.0, 26.22], [-0.18, 3.1, 26.32], [3.82, 8.94, 27.32], [-2.82, 11.11, 27.39], [0.37, 1.6, 27.31], [-1.8, 13.2, 27.25], [-3.64, 9.0, 7.65], [-0.41, 1.42, 7.44], [2.83, 11.08, 7.54], [1.74, 13.23, 7.57], [2.76, 14.2, 8.69], [0.24, 9.57, 8.5], [-1.37, 5.79, 9.11], [-2.78, 7.88, 9.55], [1.26, 10.71, 9.67], [3.32, 12.64, 9.63], [0.29, 17.54, 9.67], [3.96, 9.93, 9.65], [0.16, 12.79, 9.57], [1.48, 14.94, 9.87], [-0.06, 15.86, 10.62], [2.82, 11.1, 10.77], [-1.5, 7.24, 11.58], [-0.03, 9.44, 11.74], [1.57, 12.24, 11.82], [-0.38, 4.72, 11.72], [2.39, 9.53, 11.88], [4.3, 11.54, 11.94], [-2.79, 4.86, 11.99], [1.24, 16.51, 12.08], [-2.76, 7.94, 12.95], [0.0, 12.7, 12.95], [-1.23, 8.88, 13.79], [2.78, 11.04, 13.97], [1.23, 13.81, 14.03], [-2.37, 6.33, 14.03], [0.38, 11.14, 14.11], [-1.52, 3.66, 14.12], [0.03, 15.94, 14.17], [-3.99, 8.58, 14.36], [0.0, 9.52, 15.19], [-2.76, 4.77, 15.19], [3.99, 10.47, 16.03], [-0.03, 3.11, 16.22], [1.52, 15.39, 16.27], [-0.38, 7.91, 16.27], [2.37, 12.72, 16.36], [-1.23, 5.24, 16.36], [-2.78, 8.01, 16.41], [1.23, 10.17, 16.6], [2.76, 11.11, 17.44], [0.0, 15.87, 17.44], [-1.23, 2.54, 18.27], [2.78, 14.21, 18.46], [-4.28, 7.46, 18.51], [-2.37, 9.49, 18.52], [0.38, 14.31, 18.6], [-1.52, 6.82, 18.6], [0.03, 9.59, 18.66], [1.52, 11.75, 18.84], [0.0, 12.69, 19.68], [-2.76, 7.94, 19.68], [-1.52, 4.12, 20.51], [-0.03, 6.28, 20.7], [-3.99, 9.05, 20.75], [-0.38, 1.56, 20.76], [-3.14, 6.38, 20.84], [-1.23, 8.41, 20.84], [2.73, 11.18, 20.9], [1.23, 13.34, 21.08], [-2.75, 4.77, 21.92], [-0.01, 9.53, 21.95], [-1.24, 5.72, 22.78], [-2.73, 7.85, 22.89], [1.19, 10.67, 22.98], [3.1, 12.69, 22.98], [0.38, 17.5, 23.16], [3.92, 9.97, 23.05], [0.03, 12.79, 23.12], [1.52, 14.98, 23.31], [0.05, 15.87, 24.25], [2.69, 11.12, 24.12], [-1.49, 7.27, 25.02], [-0.13, 9.43, 25.32], [1.56, 12.32, 25.27], [-0.31, 4.68, 25.18], [2.23, 9.57, 25.28], [4.26, 11.52, 25.17], [-2.73, 4.84, 25.37], [1.35, 16.43, 25.76], [-2.77, 8.0, 26.19], [-0.2, 12.63, 26.35], [-1.74, 8.94, 27.34], [2.72, 11.12, 27.4], [0.39, 11.17, 27.37], [-1.75, 3.68, 27.26], [3.09, 11.16, 40.42], [3.09, 9.04, 37.75], [3.09, 11.15, 35.16], [3.11, 8.75, 32.67], [3.03, 11.05, 30.68], [-0.58, 17.5, 40.42], [-0.58, 15.38, 37.75], [-0.58, 17.5, 35.16], [-0.6, 15.41, 32.49], [-0.62, 17.64, 29.61], [1.25, 14.33, 40.42], [1.25, 12.21, 37.75], [1.25, 14.33, 35.16], [1.14, 12.38, 32.73], [1.23, 14.36, 29.87], [-0.58, 4.81, 40.42], [-0.58, 2.69, 37.75], [-0.58, 4.81, 35.16], [-0.58, 2.86, 32.76], [-0.8, 4.7, 29.64], [-4.26, 11.16, 40.42], [-4.26, 9.04, 37.75], [-4.26, 11.15, 35.16], [-4.24, 9.0, 32.6], [0.89, 1.72, 30.22], [-2.42, 7.98, 40.42], [-2.42, 5.87, 37.75], [-2.42, 7.98, 35.16], [-2.47, 5.91, 32.53], [-2.26, 8.05, 29.87], [1.25, 7.98, 40.42], [1.25, 5.87, 37.75], [1.25, 7.98, 35.16], [1.18, 5.85, 32.53], [1.3, 7.89, 29.86], [-2.42, 14.33, 40.42], [-2.42, 12.21, 37.75], [-2.42, 14.33, 35.16], [-2.41, 12.26, 32.55], [-2.37, 14.28, 29.74], [-0.58, 11.16, 40.42], [-0.58, 9.04, 37.75], [-0.58, 11.15, 35.16], [-0.52, 9.06, 32.59], [-0.31, 11.18, 29.97]], "largest_force_eV_per_A": 0.065}, "notes_on_the_results": {"warnings": ["LaGaO₃'s bare levels, and so the dipole, are those of its partly filled plane, and may be far from a real surface's. So may the line-up, where the crystals hardly bond."]}, "run_times": ["structure search with the learned potential PET-MAD and D3 (225 atoms): 823 s on 16 vCPUs (AMD EPYC).", "r²SCAN+rVV10 potentials and edges of a bulk crystal in our DFT code (20 atoms): 6 s on 16 vCPUs (AMD EPYC).", "HSE06 band edges of a bulk crystal in our DFT code (20 atoms): 12 s on 60 vCPUs (AMD EPYC).", "r²SCAN+rVV10 relaxation of a slab in our DFT code, 7 runs (45 to 225 atoms): 51 to 1,339 s each on 16 vCPUs (AMD EPYC).", "r²SCAN+rVV10 single point of a slab in our DFT code, 4 runs (180 to 225 atoms): 84 to 480 s each on 60 vCPUs (Intel Xeon).", "r²SCAN+rVV10 single point of a slab in our DFT code, 3 runs (45 to 180 atoms): 31 to 369 s each on 16 vCPUs (AMD EPYC, Intel Xeon)."]}